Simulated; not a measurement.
{"material": "P3₁21 Se(10-10) on Fd-3m C(111)", "family": "junctions of semiconductors and insulators", "design": {"substrate": "C", "film": "Se", "fit": 1}, "method": "One abrupt interface between two stoichiometric slabs in vacuum, at 0 K, with the film strained to the substrate. Indices are on the axes of each space group's standard setting. Each crystal was relaxed beforehand in r²SCAN+rVV10 in VASP. The learned potential PET-MAD ranked its faces and endings, and with D3 chose the arrangement, and but for magnetic metals and some other magnets set the film's thinning and inner displacements and each slab's far face, which DFT holds as they are. r²SCAN+rVV10 in our DFT code (PAW, 480 eV, dipole correction) relaxed up to 6 Å on each side of the interface, and the same atoms of each slab alone, for up to three pairs of endings. The values are those of the pair with the highest work of separation less the cost of its two cuts, which is the potential's less what the bare slabs gain in DFT. A bare slab of diamond, Si, Ge or SiC is then run again, as a single point, from parallel spins on its atoms that lack a fourth neighbour. If that lowers it by over 0.02 J/m², the joined cell is run from the same start. A cell that spin lowers by over 0.005 J/m², and leaves with a force of over 0.3 eV/Å, is relaxed again with it, and each cell's lowest state counts. That is done for the first pair of endings, and for any other that trails it by less than the first's bare slabs gain plus 0.15 J/m², and their ranking then counts each joined cell's gain too. Band edges are those of the unstrained bulk crystals in HSE06, plus any spin–orbit shift, lined up by the atoms' potentials in each slab's middle, and followed to the interface along any field there. The spin–orbit shifts of Se are from r²SCAN in VASP.", "check_against_measurements": {"summary": "The valence offsets were compared with published measurements on 103 pairs, whatever face was measured, and the conduction offsets on 40, many of them derived from measured gaps. They were 0.91 and 0.93 eV off (root mean square). Half of the valence offsets were within 0.38 eV, but 19 missed by over 1 eV, and the worst by 3.9 eV. Sorted afterwards, those with a face that is said to be made neutral by a partly filled plane, or with a warning of a field, did no better than predicting no change, and those with a gap of over 6 eV were about 1.2 eV off. The work and the dipole are unchecked. About a fifth of the library was added after this comparison: most of its magnets, ordered alloys and semimetals, every crystal of over 24 atoms, and those with Pr, Nd or a noble gas.", "properties": {"valence offset": {"bar": "missed, with a mean error in a change of 0.92 eV, against a bar of 0.35 and 1.76 for predicting no change", "least_change_taken_as_resolved": "0.95 eV"}, "conduction offset": {"bar": "missed, with a mean error in a change of 0.70 eV, against a bar of 0.35 and 1.42 for predicting no change", "least_change_taken_as_resolved": "0.95 eV"}}}, "known_limit": "Our DFT code often warns that a k-mesh, which is shifted off Γ, lacks the crystal's symmetry. For 107 bulk crystals with that warning, the HSE06 gaps were within 0.1 eV of VASP's. Its effect on the slabs is untested.", "warnings": ["Nothing tests how far the two crystals would react in time, or whether this interface could be grown. Other faces, endings or oxygen contents can give very different values."], "caution": "Some of these results are doubtful; see the notes after them.", "substrate": {"formula": "C", "space_group": "Fd-3m", "lattice_lengths_A": [3.559, 3.559, 3.559], "face": "(111)", "cells_in_the_ending": 1, "outer_planes_before_relaxing": "C, C at 0.5 Å, C at 2.1 Å, C at 2.6 Å", "hse06_gap_eV": 5.3, "r2scan_rvv10_gap_without_spin_orbit_coupling_eV": 4.34, "spin_orbit_coupling_included": false, "bare_ionisation_energy_eV": null, "bare_electron_affinity_eV": null}, "film": {"formula": "Se", "space_group": "P3_121", "lattice_lengths_A": [4.312, 4.312, 5.031], "face": "(10-10)", "cells_in_the_ending": 1, "outer_planes_before_relaxing": "Se, Se at 0.9 Å, Se at 1.7 Å", "note": "The lattice lengths are the unstrained crystal's, and the bare levels the strained film's.", "hse06_gap_eV": 1.58, "r2scan_rvv10_gap_without_spin_orbit_coupling_eV": 1.09, "spin_orbit_coupling_included": true, "bare_ionisation_energy_eV": 5.41, "bare_electron_affinity_eV": 3.84}, "fit": "1 cell of Se(10-10) on 4 of C(111), with [1-210] along [1-21], in 21.9 Å² and 78 atoms; the film is strained by +1.1% and +0.0% in the plane and −0.1% along its normal", "values": {"valence_offset_eV": 0.8, "conduction_offset_eV": -2.93, "work_of_separation_J_per_m2": null, "shortest_distance_across_A": 2.01, "interface_dipole_eV": null, "alignment": "straddling (type I), with the lower conduction edge in Se and the higher valence edge in Se"}, "standard_errors": {}, "definitions": {"valence_offset_eV": "The film's valence edge less the substrate's.", "conduction_offset_eV": "The film's conduction edge less the substrate's.", "work_of_separation_J_per_m2": "The energy to part the interface into two relaxed slabs, with the film still strained.", "shortest_distance_across_A": "The shortest distance between an atom of the substrate and one of the film.", "interface_dipole_eV": "How far joining raises the film's levels against the substrate's, from where a common vacuum level puts them."}, "search": ["C ends, before relaxing and in one cell of its face, in C, C at 0.5 Å, C at 2.1 Å, C at 2.6 Å", "Se ends, before relaxing and in one cell of its face, in Se, Se at 0.9 Å, Se at 1.7 Å", "the far face of C, away from the interface, is capped with hydrogen, which the count of atoms includes", "Se is chiral, and the search may have laid it in either hand"], "other_endings": [], "bonding": "shortest distance across 2.01 Å (Se–C, the film's atom first); contacts within 1.17 times their covalent radii and 0.7 Å of both atoms' shortest: Se–C 18.2 per nm² at 2.01–2.27 Å", "structure": {"cell_A": [[0.0, 4.359, 0.0], [-5.033, 0.0, 0.0], [0.0, 0.0, 50.4]], "symbols": "C C C C C C C C C C C C C C H C C C C C C C C C C C C C C H C C C C C C C C C C C C C C H C C C C C C C C C C C C C C H Se Se Se Se Se Se Se Se Se Se Se Se Se Se Se Se Se Se", "substrate_atoms": 60, "positions_from_the_learned_potential_A": [[-1.26, 0.73, 8.1], [-2.52, 1.45, 8.59], [-2.52, 1.45, 10.13], [-2.52, 4.36, 10.64], [-2.52, 0.0, 12.18], [-1.26, 0.73, 12.69], [-1.26, 0.73, 14.24], [-2.52, 1.45, 14.75], [-2.52, 1.45, 16.29], [-2.52, 0.0, 16.8], [-2.52, 0.0, 18.35], [-1.26, 0.73, 18.84], [-1.28, 0.72, 20.43], [-2.51, 1.45, 20.89], [-1.26, 0.73, 7.0], [-2.52, 2.91, 8.1], [-3.77, 3.63, 8.59], [-3.77, 3.63, 10.13], [-3.77, 2.18, 10.64], [-3.77, 2.18, 12.18], [-2.52, 2.91, 12.69], [-2.52, 2.91, 14.24], [-3.77, 3.63, 14.75], [-3.77, 3.63, 16.29], [-3.77, 2.18, 16.8], [-3.77, 2.18, 18.35], [-2.52, 2.9, 18.85], [-2.5, 2.89, 20.45], [-3.78, 3.62, 20.92], [-2.51, 2.91, 7.0], [-3.77, 0.73, 8.1], [-5.03, 1.45, 8.59], [-5.03, 1.45, 10.13], [-5.03, 4.36, 10.64], [0.0, 0.0, 12.18], [-3.77, 0.73, 12.69], [-3.77, 0.73, 14.24], [0.0, 1.45, 14.75], [0.0, 1.45, 16.29], [0.0, 0.0, 16.8], [-0.0, 0.0, 18.34], [-3.78, 0.73, 18.87], [-3.77, 0.74, 20.49], [-0.04, 1.47, 20.89], [-3.77, 0.73, 7.0], [-5.03, 2.91, 8.1], [-1.26, 3.63, 8.59], [-1.26, 3.63, 10.13], [-1.26, 2.18, 10.64], [-1.26, 2.18, 12.18], [-0.0, 2.91, 12.69], [-0.0, 2.91, 14.24], [-1.26, 3.63, 14.75], [-1.26, 3.63, 16.29], [-1.26, 2.18, 16.8], [-1.26, 2.18, 18.34], [-5.03, 2.91, 18.84], [-0.01, 2.92, 20.38], [-1.25, 3.62, 20.82], [-5.03, 2.91, 7.0], [-2.49, 1.33, 43.4], [-0.79, 4.27, 42.61], [-4.17, 1.36, 41.7], [-2.44, 3.53, 39.56], [-0.76, 2.09, 38.71], [-4.09, 3.55, 37.86], [-2.42, 1.37, 35.84], [-0.76, 4.27, 34.98], [-4.09, 1.37, 34.13], [-2.42, 3.55, 32.11], [-0.76, 2.09, 31.24], [-4.09, 3.55, 30.4], [-2.42, 1.37, 28.37], [-0.59, 4.26, 27.34], [-3.83, 1.55, 26.6], [-1.58, 3.62, 25.4], [-0.52, 1.85, 22.79], [-3.78, 3.47, 22.92]], "relaxed_positions_A": [[-1.26, 0.73, 8.1], [-2.52, 1.45, 8.59], [-2.52, 1.45, 10.13], [-2.52, 4.36, 10.64], [-2.52, 0.0, 12.18], [-1.26, 0.73, 12.69], [-1.26, 0.73, 14.24], [-2.52, 1.45, 14.75], [-2.52, 1.45, 16.29], [-2.52, 0.0, 16.8], [-2.52, 0.0, 18.35], [-1.26, 0.71, 18.86], [-1.26, 0.71, 20.44], [-2.48, 1.47, 20.9], [-1.26, 0.73, 7.0], [-2.52, 2.91, 8.1], [-3.77, 3.63, 8.59], [-3.77, 3.63, 10.13], [-3.77, 2.18, 10.64], [-3.77, 2.18, 12.18], [-2.52, 2.91, 12.69], [-2.52, 2.91, 14.24], [-3.77, 3.63, 14.75], [-3.77, 3.63, 16.29], [-3.77, 2.18, 16.8], [-3.78, 2.18, 18.34], [-2.53, 2.91, 18.84], [-2.53, 2.9, 20.37], [-3.78, 3.62, 20.93], [-2.51, 2.91, 7.0], [-3.77, 0.73, 8.1], [-5.03, 1.45, 8.59], [-5.03, 1.45, 10.13], [-5.03, 4.36, 10.64], [0.0, 0.0, 12.18], [-3.77, 0.73, 12.69], [-3.77, 0.73, 14.24], [0.0, 1.45, 14.75], [0.0, 1.45, 16.29], [0.0, 0.0, 16.8], [0.0, 0.0, 18.35], [-3.78, 0.73, 18.88], [-3.78, 0.74, 20.52], [-0.04, 1.47, 20.9], [-3.77, 0.73, 7.0], [-5.03, 2.91, 8.1], [-1.26, 3.63, 8.59], [-1.26, 3.63, 10.13], [-1.26, 2.18, 10.64], [-1.26, 2.18, 12.18], [0.0, 2.91, 12.69], [0.0, 2.91, 14.24], [-1.26, 3.63, 14.75], [-1.26, 3.63, 16.29], [-1.26, 2.18, 16.8], [-1.26, 2.18, 18.35], [-5.03, 2.91, 18.84], [0.0, 2.9, 20.38], [-1.26, 3.57, 20.86], [-5.03, 2.91, 7.0], [-2.45, 2.37, 43.2], [-0.74, 5.31, 42.42], [-4.12, 2.4, 41.51], [-2.39, 4.57, 39.37], [-0.71, 3.13, 38.52], [-4.04, 4.59, 37.67], [-2.37, 2.41, 35.65], [-0.71, 5.31, 34.78], [-4.04, 2.41, 33.94], [-2.37, 4.59, 31.91], [-0.71, 3.13, 31.05], [-4.04, 4.59, 30.21], [-2.37, 2.41, 28.18], [-0.54, 3.79, 27.31], [-3.3, 1.62, 26.25], [-1.5, 4.56, 25.39], [-1.29, 2.31, 22.6], [-3.77, 3.57, 22.94]], "largest_force_eV_per_A": 0.063}, "spins_of_the_dangling_bonds": ["from a start with parallel spins, and in our DFT code's spheres, the 4 atoms with dangling bonds on C's joining face keep 0.37 µB when it's bare, and next to none in the joined cell", "spin on the dangling bonds of its joining face lowers C's bare slab by 1.25 J/m², once it's relaxed again", "starting the dangling bonds with spin lowers the joined cell by next to nothing"], "notes_on_the_results": {"warnings": ["Alone, the slab of C has states deep in its gap, as a face that isn't fully reconstructed does. Its bare levels, the dipole and the work may therefore be far from a real surface's, and so may the line-up where the crystals hardly bond.", "The joined cell has rearranged, moving an atom of Se in Se by 1.5 Å, and another search could end elsewhere.", "The dangling bonds' spins were started only in the collinear ways that the method names, on structures that were found without them. r²SCAN often favours magnetism too much, and the real face may have none."], "why_null": "Values of bare_ionisation_energy_eV, bare_electron_affinity_eV, work_of_separation_J_per_m2 and interface_dipole_eV that aren't known to be sound are left out."}, "run_times": ["structure search with the learned potential PET-MAD and D3 (78 atoms): 281 s on 16 vCPUs (AMD EPYC).", "r²SCAN+rVV10 potentials and edges of a bulk crystal in our DFT code, 2 runs (2 to 3 atoms): 7 to 14 s each on 16 vCPUs (AMD EPYC, Intel Xeon).", "HSE06 band edges of a bulk crystal in our DFT code, 2 runs (2 to 3 atoms): 4 to 12 s each on 16 vCPUs (AMD EPYC).", "r²SCAN+rVV10 relaxation of a slab in our DFT code, 4 runs (18 to 78 atoms): 52 to 667 s each on 16 vCPUs (Intel Xeon).", "r²SCAN+rVV10 single point of a slab in our DFT code, 3 runs (18 to 78 atoms): 22 to 70 s each on 16 vCPUs (Intel Xeon).", "r²SCAN+rVV10 single point of a slab, from further starts of its spins, in our DFT code, 3 runs (60 to 78 atoms): 22 to 90 s each on 16 vCPUs (AMD EPYC).", "r²SCAN+rVV10 relaxation of a slab, from further starts of its spins, in our DFT code (60 atoms): 175 s on 16 vCPUs (AMD EPYC).", "HSE06 band edges of C, at listed points and over the zone, in our DFT code (2 atoms): 6 s on 16 vCPUs (AMD EPYC).", "HSE06 band edges of Se, at listed points and over the zone, in our DFT code (3 atoms): 19 s on 16 vCPUs (AMD EPYC)."]}